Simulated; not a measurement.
{"series": "Adsorption of WF6 on rutile SnO₂(110)", "what_changes": "how the surface is ended", "about": "These values are gathered from the members' own records, and the series may have further members that aren't given here. A pair of members is compared in the methods that have both. The methods disagree on it if two put it in opposite orders, each by more than any stated margin, and it's otherwise too close to tell if one is within that margin. Signs are counted likewise. A percentage is null where the mean size is within the margin. Agreement between methods doesn't show that they're right.", "quantities": [{"quantity": "adsorption energy, in eV", "methods_and_checks": ["Plane-wave PAW DFT, with one adsorbate in a periodic slab's cell. A learned potential proposed the poses, r²SCAN+rVV10 relaxed the best, and the other functionals took its lowest structure, which they relaxed again on metals and left as it was elsewhere, so another form may be lower in them. Each value is for the lowest structure found in which the adsorbate stays whole, counted from the clean slab and the free adsorbate, and is negative for binding. A member that reacted in every start, or in effect in its lowest structure, is missing. Reactions weren't searched for and no barrier was calculated, so a member with no remark on a lower product may be only metastable too. Members can also differ in their cell, as each one's coverage shows, and unlike surfaces in their slab's thickness and in how fully they're ended."], "members": [{"member": "bare rutile SnO₂(110)", "note": "0.8 per nm²; W bonded to the surface's O at 1.98 Å, with 1 W–F bond much stretched; its class is unchecked against measurements; its own record has a doubt", "r²SCAN+rVV10": -1.67, "rev-vdW-DF2": -1.08, "RPBE-D3": -0.78, "HSE06-D3": -1.55, "ωB97M-V": -1.71}, {"member": "fluorinated rutile SnO₂(110), with 4.7 terminal F and 4.7 bridging F per nm²", "note": "0.8 per nm²; no bond to the surface; its class is unchecked against measurements", "r²SCAN+rVV10": -0.4, "rev-vdW-DF2": -0.23, "RPBE-D3": -0.28, "HSE06-D3": -0.41, "ωB97M-V": -0.37}, {"member": "hydroxylated rutile SnO₂(110), with 4.7 terminal OH and 4.7 bridging OH per nm²", "note": "0.8 per nm²; W bonded to the surface's O at 1.80 Å, hydrogen-bonded, with 1 O–H bond of the slab opened; its class is unchecked against measurements", "r²SCAN+rVV10": -1.25, "rev-vdW-DF2": -0.83, "RPBE-D3": -0.52, "HSE06-D3": -1.29, "ωB97M-V": -1.29}], "agreement": {"margin": 0.05, "all methods": {"on_each_member's_sign": {"agree": 3, "disagree": 0}, "on_each_pair's_order": {"agree": 3, "disagree": 0}}, "rev-vdW-DF2 against r²SCAN+rVV10": {"on_each_member's_sign": {"agree": 3, "disagree": 0}, "on_each_pair's_order": {"agree": 3, "disagree": 0}, "mean_difference": 0.393, "mean_absolute_difference_as_percent_of_the_mean_size": 35.5, "mean_absolute_difference_in_changes_between_members_as_percent_of_their_mean_size": 33.1}, "RPBE-D3 against r²SCAN+rVV10": {"on_each_member's_sign": {"agree": 3, "disagree": 0}, "on_each_pair's_order": {"agree": 3, "disagree": 0}, "mean_difference": 0.58, "mean_absolute_difference_as_percent_of_the_mean_size": 52.4, "mean_absolute_difference_in_changes_between_members_as_percent_of_their_mean_size": 60.6}, "HSE06-D3 against r²SCAN+rVV10": {"on_each_member's_sign": {"agree": 3, "disagree": 0}, "on_each_pair's_order": {"agree": 3, "disagree": 0}, "mean_difference": 0.0233, "mean_absolute_difference_as_percent_of_the_mean_size": 5.1, "mean_absolute_difference_in_changes_between_members_as_percent_of_their_mean_size": 12.6}, "ωB97M-V against r²SCAN+rVV10": {"on_each_member's_sign": {"agree": 3, "disagree": 0}, "on_each_pair's_order": {"agree": 3, "disagree": 0}, "mean_difference": -0.0167, "mean_absolute_difference_as_percent_of_the_mean_size": 3.3, "mean_absolute_difference_in_changes_between_members_as_percent_of_their_mean_size": 5.5}}}]}